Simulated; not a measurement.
{"film": "amorphous In–Ga–Zn oxide (In:Ga:Zn = 3:2:1)", "defect": "one added F", "series": "Added F atoms in amorphous In–Ga–Zn oxide (In:Ga:Zn = 3:2:1), from site to site", "method": "Plane-wave PAW DFT in our DFT code, at the one k-point (¼, ¼, ¼) and at the film's own fixed lattice. r²SCAN found the structures, with the middle of a smooth cutoff at 330 eV in the searches and then at 540 eV. HSE06, DD-PBE0 and HISS are single points at those structures, at 510 eV. DD-PBE0 has 1/ε∞ = 0.267 of exact exchange, by the film's calculated ε∞, and HISS is a double range-separated hybrid. An even number of electrons was relaxed without spin, and then tested for a lower magnetic state in r²SCAN, but not in the hybrids. \"HSE06, relaxed\" is no single point, but has each structure converged again in HSE06. At each charge DFT relaxed starting structures about the site. Where a first round of those gave a form of the wanted sort, with an even number of electrons, a learned potential proposed more. The lowest form of that sort was taken, which needn't be the lowest in the cell. Where hops were searched, it then settled, step by step, into any lower minimum that it reaches with its charge kept, either over less than 0.2 eV or, if that minimum is no hop away, by a way no higher than its lowest hop. The film wasn't annealed about it. Only the ion F⁻ was searched, between the film's atoms or in the place of an O that it pushes out. The first starts lay within about 3.5 Å of the chosen O, and were followed wherever they relaxed to. A hop moves the defect by over 1.5 Å, or changes which anions are bonded to each other. It keeps its charge all the way, and in r²SCAN has a barrier back of at least 0.15 eV. Ways on which the charge leaves for a band weren't aimed at, and don't count. A move of under 2.5 Å counts only if the ion both loses a metal and gains one. Changing places with an O was hardly searched. A hop may only cross the void that it's in, and leaving that can take several times as much, so the lowest doesn't show how mobile it is. A hop's barrier is r²SCAN's highest saddle over the start, with no zero-point energy or correction for images. Where it has several, those within 0.1 eV of that one were tested too, and some lower ones, as where its prefactor is large. Its rate adds the waiting time over any of them that lengthens the wait by a quarter or more in some method. An untested one may still be the slowest. A rate is along that one way, and counts no time in any minimum but the start. A hop's end may fall further. A single hop may be undone, so these aren't the activation energies of diffusion. Climbing-image nudged elastic bands (NEBs) ran towards the likeliest neighbouring minima. A saddle was sought at each hump, and any that converged was relaxed down both sides, until saddles, or NEBs with no hump, joined the two ends, or a few rounds had run. The lowest hops found are given, with each sort of end in turn. Rates are from harmonic transition-state theory with quantum modes and no thermal expansion, times Skodje and Truhlar's tunnelling factor for a parabolic barrier. A prefactor is one saddle's rate divided by exp(−barrier/kT), so it includes the zero-point energy, which the barrier leaves out. Every method's rate has r²SCAN's prefactor, in which any other mode within 15 cm⁻¹ of zero counts as 15. The modes are the whole cell's, at the lower cutoff. Structures and charges are r²SCAN's. A way that was still unjoined after a few rounds of NEBs was dropped, unless those put it under every joined hop, in which case more were run. In, Ga and Zn count as bonded to O, F or N within 2.65, 2.35 and 2.5 Å, and to Cl within 0.35 more. Two anions are bonded within 2.1 Å, or 2.3 with Cl. A metal's count of O leaves out an added O₂. Its bond to O is broken or made if it passes that length by 0.15 Å on both sides.", "film's_making": "The film is modelled by 8 cubic, periodic and stoichiometric cells of 174 atoms, with no surface and no hydrogen of their own. A learned potential cooled each from a melt, at 10 K/ps from 1,900 to 700 K, at no pressure. r²SCAN relaxed the cells to zero pressure, though a cube keeps a shear stress of about 1 GPa, and aged them: it put a vacancy (neutral, and +2) or a proton at each O, or a hydride beside each metal atom, relaxed, undid that and relaxed again, and kept any form that was over 0.04 eV lower with no O–O or metal–metal bond. A wider search can still find lower ones. A sputtered or ALD film isn't made so, and its structure may differ.", "known_errors": "At 14 sites of seven such defects in two compositions, r²SCAN's search was repeated with about twice the starts and paths. Two, of F and Cl in an O's place, found lower starts and hadn't ended. Of the others' 14 lowest barriers, eight stayed within 0.05 eV, and six fell, by 3 to 23%, so a lower hop is often missed. Converged again in cells four times as large, in r²SCAN at the lower cutoff, 13 barriers moved by 0.06 eV (root mean square; 4% of their mean), and one of them by about 20%. Another, which moves 26 atoms, didn't converge there. At the same structures, 94 r²SCAN barriers, none of them O₂'s, differed in VASP by 0.05 eV (root mean square; 4% of their mean), and the oxide ion's by 9%. Against the RPA at the same structures, 131 barriers of F, Cl, N₂ and the oxide ion differed by 8% in r²SCAN, 4% in HSE06, 5% in DD-PBE0 and 14% in HISS (root mean squares, over their mean of 1.3 eV). These defects' prefactors weren't tested, and nor was the harmonic approximation.", "lab_check": "We know of no measured barrier or rate that is surely this defect's, so these values are unchecked.", "cell": {"atoms": "In36 Ga24 Zn12 O102", "side_Å": 13.08, "film's_density_g/cm³": 6.15}, "site": "cell 2, site 109, an O that was chosen at random, apart from its cell's others", "charges": [{"charge": "−1", "start": {"it_is": "a fluoride ion", "its_anions": [{"atom": "F", "its_metals_(and_how_many_O_each_has)": "Ga at 1.93 Å (4 O), In at 2.29 Å (6 O), In at 2.58 Å (5 O)", "Bader_charge_e": -0.8}]}, "search": "21 relaxations at neighbouring places, 24 NEBs and 20 saddles, some of which may be the same", "hops": [{"hop": "F moves to another place", "its_move_Å": 3.21, "its_metals": {"kept": "In", "lost": "InGa", "gained": "InGa"}, "saddles_on_the_way": 2, "film's_change": {"furthest_move": "F by 3.21 Å", "move_over_0.5_Å": "1 F, 4 O and 1 Ga", "bonds_broken": "1 In–O, 2 Ga–O and 1 Zn–O", "bonds_made": "1 In–O and 2 Ga–O"}, "saddle": {"its_unstable_mode_moves_most": "F", "its_anions": [{"atom": "F", "its_metals_(and_how_many_O_each_has)": "In at 2.19 Å (5 O), In at 2.29 Å (6 O), In at 2.58 Å (5 O)", "Bader_charge_e": -0.82}], "atoms_within_3.5_Å_of_the_moving_F_xyz": "F 0.00 0.00 0.00; In 0.53 -1.49 1.52; In -1.26 1.15 -1.53; O 0.42 0.16 -2.44; O -0.94 2.34 0.27; In 1.96 -0.89 -1.43; O 0.79 0.43 2.44; Ga -0.08 1.86 1.87; O 0.95 -2.46 -0.36; O -1.56 -1.88 1.29; O -2.78 -0.32 -1.34; O 1.98 2.23 -1.05; Ga -2.77 -1.60 -0.01; O 3.23 -0.23 0.19", "imaginary_wavenumber_cm⁻¹": 57}, "end": {"it_is": "a fluoride ion", "its_anions": [{"atom": "F", "its_metals_(and_how_many_O_each_has)": "Ga at 2.06 Å (4 O), In at 2.35 Å (5 O), In at 2.60 Å (5 O)", "Bader_charge_e": -0.82}]}, "end_over_the_start_eV": {"r²SCAN": 0.42, "HSE06": 0.46, "DD-PBE0": 0.47, "HISS": 0.57, "HSE06, relaxed": 0.46}, "barrier_eV": {"r²SCAN": 0.76, "HSE06": 0.81, "DD-PBE0": 0.81, "HISS": 0.82, "HSE06, relaxed": 0.81}, "barrier's_range_across_methods": {"eV": 0.06, "percent_of_their_mean": 8}, "zero-point_change_eV": -0.02, "rates": {"100 °C": {"prefactor_THz": 28.0, "log10_of_the_rate_per_second": {"r²SCAN": 3.2, "HSE06": 2.5, "DD-PBE0": 2.5, "HISS": 2.4, "HSE06, relaxed": 2.5}, "range_in_decades": 0.8}, "250 °C": {"prefactor_THz": 28.0, "log10_of_the_rate_per_second": {"r²SCAN": 6.1, "HSE06": 5.6, "DD-PBE0": 5.6, "HISS": 5.5, "HSE06, relaxed": 5.6}, "range_in_decades": 0.6}, "400 °C": {"prefactor_THz": 29.0, "log10_of_the_rate_per_second": {"r²SCAN": 7.8, "HSE06": 7.4, "DD-PBE0": 7.4, "HISS": 7.3, "HSE06, relaxed": 7.4}, "range_in_decades": 0.5}}}, {"hop": "F moves to another place", "its_move_Å": 2.78, "its_metals": {"kept": "none", "lost": "In2Ga", "gained": "In2"}, "saddles_on_the_way": 3, "film's_change": {"furthest_move": "F by 2.78 Å", "move_over_0.5_Å": "1 F, 5 O, 1 Ga and 1 In", "bonds_broken": "4 In–O, 2 Ga–O and 1 Zn–O", "bonds_made": "2 In–O and 1 Ga–O"}, "saddle": {"its_unstable_mode_moves_most": "F", "its_anions": [{"atom": "F", "its_metals_(and_how_many_O_each_has)": "In at 2.19 Å (5 O)", "Bader_charge_e": -0.82}], "atoms_within_3.5_Å_of_the_moving_F_xyz": "F 0.00 0.00 0.00; In 0.95 0.20 -1.96; Ga -0.59 -2.38 -0.63; O 2.42 0.75 -0.52; O -0.50 -1.33 -2.17; O -2.16 -0.55 1.47; In -0.86 0.69 2.44; Ga 2.25 0.91 1.26; O 0.83 1.75 2.09; O -1.80 2.13 0.82; O 0.62 -2.78 0.64; O -0.74 1.92 -2.30; Ga -3.01 0.66 0.45; In -0.64 3.09 -0.54; O -2.97 0.19 -1.31", "imaginary_wavenumber_cm⁻¹": 94}, "end": {"it_is": "a fluoride ion", "its_anions": [{"atom": "F", "its_metals_(and_how_many_O_each_has)": "In at 2.14 Å (6 O), In at 2.21 Å (4 O)", "Bader_charge_e": -0.8}]}, "end_over_the_start_eV": {"r²SCAN": 0.83, "HSE06": 0.87, "DD-PBE0": 0.87, "HISS": 0.85, "HSE06, relaxed": 0.86}, "barrier_eV": {"r²SCAN": 1.08, "HSE06": 1.13, "DD-PBE0": 1.14, "HISS": 1.15, "HSE06, relaxed": 1.13}, "barrier's_range_across_methods": {"eV": 0.07, "percent_of_their_mean": 6}, "zero-point_change_eV": -0.02, "rates": {"100 °C": {"prefactor_THz": 170.0, "log10_of_the_rate_per_second": {"r²SCAN": -0.3, "HSE06": -1.0, "DD-PBE0": -1.1, "HISS": -1.3, "HSE06, relaxed": -1.0}, "range_in_decades": 1.0}, "250 °C": {"prefactor_THz": 180.0, "log10_of_the_rate_per_second": {"r²SCAN": 3.9, "HSE06": 3.4, "DD-PBE0": 3.3, "HISS": 3.2, "HSE06, relaxed": 3.4}, "range_in_decades": 0.7}, "400 °C": {"prefactor_THz": 190.0, "log10_of_the_rate_per_second": {"r²SCAN": 6.2, "HSE06": 5.8, "DD-PBE0": 5.8, "HISS": 5.7, "HSE06, relaxed": 5.8}, "range_in_decades": 0.5}}}], "barriers_of_the_other_hops_that_were_found,_in_r²SCAN_at_the_lower_cutoff_eV": [1.17, 1.5, 1.56], "notes": ["r²SCAN's search also met a minimum 0.11 eV under the start, with the defect 3.3 Å away and 2 of the atoms moved by over 0.5 Å."]}], "note_on_the_runs": "A run of rough relaxations has up to four, with the time of all and the steps of the longest.", "run_times": ["rough r²SCAN relaxations of a search, in our DFT code, 6 runs (175 atoms): 146 to 982 s each on 4 vCPUs (AMD EPYC, AMD EPYC 9755, Intel Xeon).", "rough r²SCAN bands, with their saddles and descents, in our DFT code, 24 runs (175 atoms): 211 to 5,432 s each on 4 vCPUs (AMD EPYC, AMD EPYC 9755, Intel Xeon).", "r²SCAN saddle search and single point, in our DFT code, 2 runs (175 atoms): 347 to 373 s each on 8 vCPUs (Intel Xeon).", "single points in HSE06, DD-PBE0, HISS, with the search for lower states, in our DFT code, 4 runs (175 atoms): 767 to 1,816 s each on 16 vCPUs (AMD EPYC, Intel Xeon, Intel Xeon 6975P-C).", "HSE06 saddle search and single point, in our DFT code, 2 runs (175 atoms): 1,346 to 1,591 s each on 16 vCPUs (Intel Xeon 6975P-C).", "r²SCAN relaxation and single point, in our DFT code, 2 runs (175 atoms): 508 s each on 8 vCPUs (Intel Xeon).", "HSE06 relaxation and single point, in our DFT code, 2 runs (175 atoms): 570 to 587 s each on 16 vCPUs (AMD EPYC, Intel Xeon).", "the whole cell's rough r²SCAN force constants, by finite differences, in our DFT code, 3 runs (175 atoms): 16,772 to 24,391 s each on 4 vCPUs (AMD EPYC, AMD EPYC 9755, Intel Xeon)."]}